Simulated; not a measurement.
{"formula": "LiTl2CmCl6", "space_group": "P-1", "property": "orbital make-up of the electronic states", "method": {"name": "r²SCAN+rVV10, with Löwdin's projections of the states", "program": "our DFT code", "known_error": "In our tests on 61 crystals, our DFT code and VASP agreed within 0.05 eV on a centre and 1 point on a share nine times in ten, but another choice of orbitals often changes a share by 10 to 60% of itself, and typically moves a centre by 0.1 eV, or by 0.3 for an early metal's d and 0.7 for a metal's p."}, "notes": ["Our DFT code projects the states on free atoms' orbitals, made orthogonal by Löwdin's method, and our own script averages over energy, so counts and shares are approximate.", "A shell's centre is the mean energy of the middle 80% of its filled states, over all its element's atoms, and its marks are the means around their 10% and 90% points. Its count includes its share of the bonds, so a formally empty shell has one too.", "Energies are from the valence-band top, and states are counted down to −12 eV, or −17 for Tl 6s, Tl 6p, Cm 6d and Cl 3p. A shell may have gaps between its marks, so its centre is a mean and needn't be a level. Weight in a distant band can pull a mark far out, and the centre too.", "In reality the 5f states of Cm are much changed by spin–orbit coupling and by correlation, which are left out, so their figures are only a rough guide.", "The shares of the highest filled and the lowest empty state are means over any states that are degenerate with them. Those within 0.3 eV can differ, since a flatter band nearby can outweigh that state.", "The rest of the states lies in shells that aren't named, such as most elements' outer s, or in no orbital, as between the atoms. Most metals' empty p shells aren't projected on, so their neighbours' counts and shares take in part of that weight.", "The d shell of Cm is wide enough to take in part of the neighbours' states, so its weight in the filled states can be too high.", "These states are calculated without spin–orbit coupling, which would split Tl 6p.", "The remaining notes are on the crystal's structure and ground state.", "Nearly all the compounds of Cm from which the hull is built are copies of like elements' compounds, so a missing competing phase is likelier than usual.", "Without spin–orbit coupling, the gap in r²SCAN+rVV10 of a halide of Tl or Pb is typically about 10% too narrow.", "With spin–orbit coupling a gap in r²SCAN+rVV10 is usually too narrow, so it needn't be nearer the real one than the gap without.", "r²SCAN+rVV10 can choose the wrong magnetic order, or give one to a crystal that really has none."], "structure": {"cell": {"a": 7.257, "b": 7.311, "c": 10.126, "alpha": 89.71, "beta": 89.71, "gamma": 87.6}, "sites": [["Li", "1a", 0, 0, 0], ["Li", "1h", 0.5, 0.5, 0.5], ["Tl", "2i", 0.0067, 0.5017, 0.745], ["Tl", "2i", 0.4954, 0.9933, 0.238], ["Cm", "1b", 0, 0, 0.5], ["Cm", "1e", 0.5, 0.5, 0], ["Cl", "2i", 0.0553, 0.9391, 0.2416], ["Cl", "2i", 0.2208, 0.2878, 0.4974], ["Cl", "2i", 0.24, 0.7585, 0.9425], ["Cl", "2i", 0.2479, 0.2412, 0.0025], ["Cl", "2i", 0.287, 0.77, 0.5567], ["Cl", "2i", 0.4444, 0.5589, 0.2587]], "relaxed_in": "r²SCAN+rVV10", "starting_structure": "a guess, made by putting other elements into another crystal's structure, with its cell estimated from like compounds, by learned potentials and a fit to DFT's volumes"}, "values": {"filled_shells": {"Tl 6s": {"electrons_per_atom": 2.0, "centre_eV": -2.77, "lower_mark_eV": -4.0, "upper_mark_eV": -0.3}, "Tl 6p": {"electrons_per_atom": 0.6, "centre_eV": null, "lower_mark_eV": null, "upper_mark_eV": -1.2}, "Cm 6d": {"electrons_per_atom": 1.7, "centre_eV": null, "lower_mark_eV": null, "upper_mark_eV": -1.3}, "Cm 5f": {"electrons_per_atom": 7.1, "centre_eV": -1.15, "lower_mark_eV": -2.0, "upper_mark_eV": -0.3}, "Cl 3p": {"electrons_per_atom": 5.5, "centre_eV": -1.59, "lower_mark_eV": -3.0, "upper_mark_eV": -0.5}}, "shares_within_0.3_eV_of_the_valence_band_top_percent": {"Cl 3p": 61, "Cm 5f": 27, "Tl 6s": 10, "the rest": 1}, "shares_within_0.3_eV_of_the_conduction_band_bottom_percent": {"Cm 5f": 95, "Tl 6p": 2, "Cl 3p": 1, "the rest": 1}, "shares_of_the_highest_filled_state_percent": {"Cl 3p": 69, "Cm 5f": 19, "Tl 6s": 11, "the rest": 1}, "shares_of_the_lowest_empty_state_percent": {"Cm 5f": 93, "Tl 6p": 5, "the rest": 1}}, "ground_state": {"method": "r²SCAN+rVV10", "program": "our DFT code", "energy_above_hull_meV_per_atom": 42, "magnetic_order": "ferrimagnetic", "kind_of_order_is_decided_in_this_method": false}, "notes_on_the_results": {"notes": ["Part of Tl 6p lies far down, among the s bands, which pull its lower mark down to −13.8 eV, and can pull its centre too, which comes out at −4.00 eV, so neither is given as a value.", "Part of Cm 6d lies far down, among the s bands, which pull its lower mark down to −13.8 eV, and can pull its centre too, which comes out at −4.39 eV, so neither is given as a value.", "The remaining notes are on the crystal's structure and ground state.", "The magnetic order is undecided, since the lowest states are too close to rank with confidence. Its opposed Cm moments are equal, as in an antiferromagnet, and it counts as ferrimagnetic only because no symmetry relates their sites. The spins lie 7.1 Å or more apart and hardly couple, so they would be paramagnetic at all but the lowest temperatures."]}, "run_times": {"this_property": ["Our DFT code, r²SCAN+rVV10 single point with density of states (20 atoms, 48 k-points, 384-point k-mesh for the density of states, spin-polarised): 4.8 min on 16 vCPUs (Intel Xeon)."]}}